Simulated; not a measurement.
{"series": "Pairs of P on a site of C with a defect on a site of C in 4H-SiC, at the charge -1", "what_changes": "the partner", "about": "These values are gathered from the members' own records, and the series may have further members that aren't given here. A pair of members is compared in the methods that have both. The methods disagree on it if two put it in opposite orders, each by more than any stated margin, and it's otherwise too close to tell if one is within that margin. Signs are counted likewise. A percentage is null where the mean size is within the margin. Agreement between methods doesn't show that they're right.", "quantities": [{"quantity": "the relaxation volume with the Fermi level tied to the valence band's edge, in Å³", "methods_and_checks": ["Plane-wave PAW DFT, from supercells' stresses, with each method on its own lattice. Against measurements, and as a share of their mean size, HSE06 missed the volumes of 12 dopants in Si, Ge, GaAs and diamond by 20% on average, the pressure shifts of 16 levels in Si, Ge, GaAs and InP by 19%, and the traceless dipoles of 6 defects in Si and diamond by 26%, with every clear sign right. Most of those levels' shifts are largely the band's own. No other host was checked, and so no oxide or nitride."], "members": [{"member": "Cl on a site of C", "HSE06": 26.9, "DD-r²SCAN": 27.1, "r²SCAN": 27.2}, {"member": "a vacancy of C", "HSE06": 10.2, "DD-r²SCAN": 10.8, "r²SCAN": 10.9}], "agreement": {"margin": 0.7, "all methods": {"on_each_member's_sign": {"agree": 2, "disagree": 0}, "on_each_pair's_order": {"agree": 1, "disagree": 0}}, "DD-r²SCAN against HSE06": {"on_each_member's_sign": {"agree": 2, "disagree": 0}, "on_each_pair's_order": {"agree": 1, "disagree": 0}, "mean_difference": 0.4, "mean_absolute_difference_as_percent_of_the_mean_size": 2.2, "mean_absolute_difference_in_changes_between_members_as_percent_of_their_mean_size": 2.4}, "r²SCAN against HSE06": {"on_each_member's_sign": {"agree": 2, "disagree": 0}, "on_each_pair's_order": {"agree": 1, "disagree": 0}, "mean_difference": 0.5, "mean_absolute_difference_as_percent_of_the_mean_size": 2.7, "mean_absolute_difference_in_changes_between_members_as_percent_of_their_mean_size": 2.4}}}]}